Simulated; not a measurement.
{"material": "I4/mmm SnF₄(001) on F-43m BN(100)", "family": "junctions of semiconductors and insulators", "design": {"substrate": "BN F-43m", "film": "SnF4", "fit": 1}, "method": "One abrupt interface between two stoichiometric slabs in vacuum, at 0 K, with the film strained to the substrate. Indices are on the axes of each space group's standard setting. Each crystal was relaxed beforehand in r²SCAN+rVV10 in VASP. The learned potential PET-MAD ranked its faces and endings, and with D3 chose the arrangement, and but for magnetic metals and some other magnets set the film's thinning and inner displacements and each slab's far face, which DFT holds as they are. r²SCAN+rVV10 in our DFT code (PAW, 480 eV, dipole correction) relaxed up to 6 Å on each side of the interface, and the same atoms of each slab alone, for up to three pairs of endings. The values are those of the pair with the highest work of separation less the cost of its two cuts, which is the potential's less what the bare slabs gain in DFT. Band edges are those of the unstrained bulk crystals in HSE06, plus any spin–orbit shift from r²SCAN in VASP, lined up by the atoms' potentials in each slab's middle, and followed to the interface along any field there.", "check_against_measurements": {"summary": "The valence offsets were compared with published measurements on 103 pairs, whatever face was measured, and the conduction offsets on 40, many of them derived from measured gaps. They were 0.91 and 0.93 eV off (root mean square). Half of the valence offsets were within 0.38 eV, but 19 missed by over 1 eV, and the worst by 3.9 eV. Sorted afterwards, those with a face that is said to be made neutral by a partly filled plane, or with a warning of a field, did no better than predicting no change, and those with a gap of over 6 eV were about 1.2 eV off. The work and the dipole are unchecked. About a fifth of the library was added after this comparison: most of its magnets, ordered alloys and semimetals, every crystal of over 24 atoms, and those with Pr, Nd or a noble gas.", "properties": {"valence offset": {"bar": "missed, with a mean error in a change of 0.92 eV, against a bar of 0.35 and 1.76 for predicting no change", "least_change_taken_as_resolved": "0.95 eV"}, "conduction offset": {"bar": "missed, with a mean error in a change of 0.70 eV, against a bar of 0.35 and 1.42 for predicting no change", "least_change_taken_as_resolved": "0.95 eV"}}}, "known_limit": "Our DFT code often warns that a k-mesh, which is shifted off Γ, lacks the crystal's symmetry. For 107 bulk crystals with that warning, the HSE06 gaps were within 0.1 eV of VASP's. Its effect on the slabs is untested.", "warnings": ["Nothing tests how far the two crystals would react in time, or whether this interface could be grown. Other faces, endings or oxygen contents can give very different values."], "caution": "Some of these results are doubtful; see the notes after them.", "substrate": {"formula": "BN", "space_group": "F-43m", "lattice_lengths_A": [3.611, 3.611, 3.611], "face": "(100)", "cells_in_the_ending": 2, "outer_planes_before_relaxing": "B, N₂ at 0.9 Å, B₂ at 1.8 Å, N₂ at 2.7 Å", "on_the_relaxed_bare_face": "each element's outermost atom lies at a depth of 0.0 Å for B and 0.4 Å for N", "hse06_gap_eV": 5.79, "r2scan_rvv10_gap_without_spin_orbit_coupling_eV": 4.96, "spin_orbit_coupling_included": false, "bare_ionisation_energy_eV": 6.29, "bare_electron_affinity_eV": 0.5}, "film": {"formula": "SnF4", "space_group": "I4/mmm", "lattice_lengths_A": [4.065, 4.065, 7.606], "face": "(001)", "cells_in_the_ending": 1, "outer_planes_before_relaxing": "F, SnF₂ at 1.9 Å", "on_the_relaxed_bare_face": "each element's outermost atom lies at a depth of 0.0 Å for F and 1.9 Å for Sn", "note": "The lattice lengths are the unstrained crystal's, and the bare levels the strained film's.", "hse06_gap_eV": 5.54, "r2scan_rvv10_gap_without_spin_orbit_coupling_eV": 4.07, "spin_orbit_coupling_included": true, "bare_ionisation_energy_eV": 12.56, "bare_electron_affinity_eV": 7.02}, "fit": "4 cells of SnF₄(001) on 10 of BN(100), with [010] along [02-1], in 65.2 Å² and 260 atoms; the film is strained by −0.7% and −0.7% in the plane and +0.3% along its normal", "values": {"valence_offset_eV": -4.34, "conduction_offset_eV": -4.59, "work_of_separation_J_per_m2": 1.91, "shortest_distance_across_A": 1.32, "interface_dipole_eV": 1.93, "alignment": "staggered (type II), with the lower conduction edge in SnF₄ and the higher valence edge in BN"}, "standard_errors": {}, "definitions": {"valence_offset_eV": "The film's valence edge less the substrate's.", "conduction_offset_eV": "The film's conduction edge less the substrate's.", "work_of_separation_J_per_m2": "The energy to part the interface into two relaxed slabs, with the film still strained.", "shortest_distance_across_A": "The shortest distance between an atom of the substrate and one of the film.", "interface_dipole_eV": "How far joining raises the film's levels against the substrate's, from where a common vacuum level puts them."}, "search": ["the learned potential PET-MAD, with D3's dispersion, relaxed 32 placings of 2 pairs of endings, and has a work of separation of 1.69 J/m² for this one", "BN(100) is made neutral by a partly filled outer plane, and ends, before relaxing and in 2 cells of its face, in B, N₂ at 0.9 Å, B₂ at 1.8 Å, N₂ at 2.7 Å", "SnF₄ ends, before relaxing and in one cell of its face, in F, SnF₂ at 1.9 Å"], "other_endings": [], "bonding": "shortest distance across 1.32 Å (F–B, the film's atom first); contacts within 1.17 times their covalent radii and 0.7 Å of both atoms' shortest: F–B 7.7 per nm² at 1.32–1.39 Å", "structure": {"cell_A": [[-2.553, 7.659, 0.0], [-7.659, -2.553, 0.0], [0.0, 0.0, 48.0]], "symbols": "B N N B B N N B B N N B B N N B B N N B B N N B B N N B B N N B B N N B B N N B B N N B B N N B B N N B B N N B B N N B B N N B B N N B B N N B B N N B B N N B B N N B B N N B B N N B B N N B B N N B B N N B B N N B B N N B B N N B B N N B B N N B B N N B B N N B B N N B B N N B B N N B B N N B B N N B B N N B B N N B F Sn F F F F Sn F F F F Sn F F F F Sn F F F F Sn F F F F Sn F F F F Sn F F F F Sn F F F F Sn F F F F Sn F F F F Sn F F F F Sn F F F F Sn F F F F Sn F F F F Sn F F F F Sn F F F F Sn F F F F Sn F F F F Sn F F F F Sn F F F", "substrate_atoms": 160, "positions_from_the_learned_potential_A": [[-5.11, 0.0, 6.54], [-5.11, 3.84, 6.92], [-5.11, 1.27, 6.92], [-6.38, 3.83, 7.83], [-6.38, 1.28, 7.83], [-6.37, 2.55, 8.74], [-3.84, 2.55, 8.74], [-5.11, 0.0, 9.64], [-5.11, 2.55, 9.64], [-5.11, 3.83, 10.53], [-5.11, 1.28, 10.53], [-6.38, 3.83, 11.43], [-6.38, 1.28, 11.43], [-6.38, 2.55, 12.34], [-3.83, 2.55, 12.34], [-5.11, 0.0, 13.24], [-5.11, 2.55, 13.24], [-5.11, 3.83, 14.14], [-5.11, 1.28, 14.14], [-3.83, 1.28, 15.05], [-6.38, 1.28, 15.05], [-6.38, 2.55, 15.95], [-3.83, 2.55, 15.95], [-5.11, -0.0, 16.85], [-5.1, 2.55, 16.86], [-5.1, 3.85, 17.74], [-5.1, 1.26, 17.73], [-3.83, 1.28, 18.67], [-6.37, 1.28, 18.68], [-6.28, 2.54, 19.52], [-3.89, 2.55, 19.52], [-5.08, 2.5, 20.34], [-7.66, 2.55, 6.54], [-5.11, -1.27, 6.92], [-7.66, 3.82, 6.92], [-6.38, -1.28, 7.83], [-8.93, 3.83, 7.83], [-8.92, 5.11, 8.74], [-6.4, 5.11, 8.74], [-7.66, 2.55, 9.64], [-7.66, 5.11, 9.64], [-5.11, -1.28, 10.53], [-7.66, 3.83, 10.53], [-6.38, -1.28, 11.43], [-8.94, 3.83, 11.43], [-8.94, 5.11, 12.34], [-6.38, 5.11, 12.34], [-7.66, 2.55, 13.24], [-7.66, 5.11, 13.24], [-5.11, -1.28, 14.14], [-7.66, 3.83, 14.14], [-6.38, 3.83, 15.05], [-8.94, 3.83, 15.05], [-8.94, 5.11, 15.95], [-6.38, 5.11, 15.95], [-7.66, 2.55, 16.85], [-7.66, 5.11, 16.86], [-5.11, -1.26, 17.75], [-7.65, 3.81, 17.74], [-6.35, 3.8, 18.68], [-8.94, 3.8, 18.67], [-8.93, 5.1, 19.55], [-6.4, 5.1, 19.57], [-7.67, 5.1, 19.98], [-0.0, 0.0, 6.54], [-7.66, 1.29, 6.92], [-7.66, -1.28, 6.92], [-1.28, 3.83, 7.83], [-1.28, 1.28, 7.83], [-1.26, 2.55, 8.74], [-6.4, -0.0, 8.74], [-10.21, 5.11, 9.64], [-7.66, 0.0, 9.64], [-7.66, 1.28, 10.53], [-7.66, -1.28, 10.53], [-1.28, 3.83, 11.43], [-1.28, 1.28, 11.43], [-1.28, 2.55, 12.34], [-6.38, 0.0, 12.34], [-7.66, -2.55, 13.24], [-7.66, 0.0, 13.24], [-7.66, 1.28, 14.14], [-7.66, -1.28, 14.14], [-6.38, -1.28, 15.05], [-1.28, 1.28, 15.05], [-1.28, 2.55, 15.95], [-6.38, 0.0, 15.95], [-2.55, 7.66, 16.85], [-7.66, 0.0, 16.86], [-7.65, 1.29, 17.73], [-7.67, -1.3, 17.74], [-6.41, -1.25, 18.68], [-1.28, 1.28, 18.7], [-1.19, 2.55, 19.53], [-6.47, 0.0, 19.52], [-7.67, 0.15, 20.36], [-2.56, 2.55, 6.54], [-2.55, 6.39, 6.92], [-2.55, 3.82, 6.92], [-3.83, 6.38, 7.83], [-3.83, 3.83, 7.83], [-3.82, 5.11, 8.74], [-8.95, 2.55, 8.74], [-2.55, 2.55, 9.64], [-2.55, 5.11, 9.64], [-2.55, 6.38, 10.53], [-2.55, 3.83, 10.53], [-3.83, 6.38, 11.43], [-3.83, 3.83, 11.43], [-3.83, 5.11, 12.34], [-8.94, 2.55, 12.34], [-2.55, 2.55, 13.24], [-2.55, 5.11, 13.24], [-2.55, 6.38, 14.14], [-2.55, 3.83, 14.14], [-1.28, 3.83, 15.05], [-3.83, 3.83, 15.05], [-3.83, 5.11, 15.95], [-8.94, 2.55, 15.95], [-2.55, 2.56, 16.85], [-2.56, 5.1, 16.86], [-2.56, 6.4, 17.74], [-2.55, 3.81, 17.73], [-1.28, 3.83, 18.68], [-3.81, 3.84, 18.69], [-3.73, 5.1, 19.52], [-8.99, 2.55, 19.52], [-2.53, 5.22, 20.32], [-5.11, 5.11, 6.54], [-2.55, 1.29, 6.92], [-5.11, 6.38, 6.92], [-3.83, 1.28, 7.83], [-3.83, -1.28, 7.83], [-3.82, -0.0, 8.74], [-1.29, -0.0, 8.74], [-5.11, 5.11, 9.64], [-2.55, 0.0, 9.64], [-2.55, 1.28, 10.53], [-5.11, 6.38, 10.53], [-3.83, 1.28, 11.43], [-3.83, -1.28, 11.43], [-3.83, 0.0, 12.34], [-1.28, 0.0, 12.34], [-5.11, 5.11, 13.24], [-2.55, 0.0, 13.24], [-2.55, 1.28, 14.14], [-5.11, 6.38, 14.14], [-3.83, 6.38, 15.05], [-3.83, -1.28, 15.05], [-3.83, 0.0, 15.95], [-1.28, 0.0, 15.95], [-5.11, 5.11, 16.85], [-2.55, 0.0, 16.86], [-2.55, 1.3, 17.73], [-5.11, 6.36, 17.74], [-3.84, 6.38, 18.7], [-3.82, -1.25, 18.68], [-3.76, 0.01, 19.51], [-1.4, -0.0, 19.52], [-2.57, 0.06, 20.37], [-5.69, 6.53, 41.46], [-5.69, 6.52, 39.58], [-3.77, 0.78, 39.6], [-3.77, 7.16, 39.6], [-8.24, 1.42, 37.69], [-1.85, 1.43, 37.56], [-1.85, 1.42, 35.67], [-3.77, 7.17, 35.67], [-3.77, 0.79, 35.67], [-1.85, 1.43, 33.76], [-5.68, 6.53, 33.75], [-5.68, 6.53, 31.85], [-3.77, 0.79, 31.85], [-3.77, 7.17, 31.85], [-8.24, 1.43, 29.95], [-1.85, 1.42, 29.94], [-1.85, 1.42, 28.04], [-3.77, 7.17, 28.04], [-3.77, 0.79, 28.04], [-1.76, 1.43, 26.12], [-5.74, 6.59, 26.1], [-5.98, 6.11, 24.2], [-4.42, 0.49, 23.74], [-3.85, 6.71, 23.87], [-7.66, 0.62, 21.59], [-4.42, 2.7, 41.46], [-4.41, 2.69, 39.58], [-5.04, 4.61, 39.6], [-2.49, 3.33, 39.6], [-9.52, 5.25, 37.69], [-3.13, 5.26, 37.56], [-3.13, 5.25, 35.67], [-2.49, 3.34, 35.67], [-5.04, 4.62, 35.67], [-3.13, 5.26, 33.76], [-4.41, 2.7, 33.75], [-4.41, 2.7, 31.85], [-5.04, 4.62, 31.85], [-2.49, 3.34, 31.85], [-9.51, 5.26, 29.95], [-3.13, 5.25, 29.94], [-3.13, 5.25, 28.04], [-2.49, 3.34, 28.04], [-5.04, 4.62, 28.04], [-3.15, 5.29, 26.14], [-4.36, 2.58, 26.17], [-4.55, 2.35, 24.29], [-4.77, 4.21, 23.73], [-2.68, 2.5, 23.76], [-2.54, 5.58, 21.6], [-9.52, 5.25, 41.46], [-9.51, 5.25, 39.58], [-7.6, -0.49, 39.6], [-7.6, 5.89, 39.6], [-4.41, 2.7, 37.69], [-5.68, 0.15, 37.56], [-5.68, 0.15, 35.67], [-7.6, 5.89, 35.67], [-7.6, -0.49, 35.67], [-5.68, 0.15, 33.76], [-9.51, 5.25, 33.75], [-9.51, 5.25, 31.85], [-7.6, -0.49, 31.85], [-7.6, 5.89, 31.85], [-4.41, 2.7, 29.95], [-5.68, 0.15, 29.94], [-5.68, 0.15, 28.04], [-7.6, 5.89, 28.04], [-7.6, -0.49, 28.04], [-5.77, 0.15, 26.13], [-9.36, 5.26, 25.36], [-9.55, 4.29, 23.71], [-7.34, -2.02, 22.38], [-7.66, 4.43, 23.18], [-5.07, 2.39, 21.67], [-8.25, 1.42, 41.46], [-8.24, 1.42, 39.58], [-8.87, 3.34, 39.6], [-6.32, 2.06, 39.6], [-5.69, 6.53, 37.69], [-6.96, 3.98, 37.56], [-6.96, 3.98, 35.67], [-6.32, 2.06, 35.67], [-8.87, 3.34, 35.67], [-6.96, 3.98, 33.76], [-8.23, 1.42, 33.75], [-8.23, 1.42, 31.85], [-8.87, 3.34, 31.85], [-6.32, 2.06, 31.85], [-5.68, 6.53, 29.95], [-6.96, 3.98, 29.94], [-6.96, 3.98, 28.04], [-6.32, 2.06, 28.04], [-8.87, 3.34, 28.04], [-6.92, 4.03, 26.13], [-8.31, 1.43, 26.28], [-8.1, 0.45, 24.59], [-9.26, 2.36, 23.89], [-6.48, 2.08, 24.11], [-2.59, 0.22, 21.67]], "relaxed_positions_A": [[-5.11, 0.0, 6.54], [-5.11, 3.84, 6.92], [-5.11, 1.27, 6.92], [-6.38, 3.83, 7.83], [-6.38, 1.28, 7.83], [-6.37, 2.55, 8.74], [-3.84, 2.55, 8.74], [-5.11, 0.0, 9.64], [-5.11, 2.55, 9.64], [-5.11, 3.83, 10.53], [-5.11, 1.28, 10.53], [-6.38, 3.83, 11.43], [-6.38, 1.28, 11.43], [-6.38, 2.55, 12.34], [-3.83, 2.55, 12.34], [-5.11, 0.0, 13.24], [-5.11, 2.55, 13.24], [-5.11, 3.83, 14.14], [-5.11, 1.28, 14.14], [-3.83, 1.28, 15.05], [-6.38, 1.28, 15.05], [-6.38, 2.55, 15.95], [-3.83, 2.55, 15.95], [-5.11, -0.0, 16.85], [-5.11, 2.55, 16.86], [-5.11, 3.84, 17.75], [-5.11, 1.26, 17.75], [-3.83, 1.28, 18.68], [-6.38, 1.28, 18.68], [-6.3, 2.56, 19.56], [-3.88, 2.56, 19.55], [-5.08, 2.53, 20.32], [-7.66, 2.55, 6.54], [-5.11, -1.27, 6.92], [-7.66, 3.82, 6.92], [-6.38, -1.28, 7.83], [-8.93, 3.83, 7.83], [-8.92, 5.11, 8.74], [-6.4, 5.11, 8.74], [-7.66, 2.55, 9.64], [-7.66, 5.11, 9.64], [-5.11, -1.28, 10.53], [-7.66, 3.83, 10.53], [-6.38, -1.28, 11.43], [-8.94, 3.83, 11.43], [-8.94, 5.11, 12.34], [-6.38, 5.11, 12.34], [-7.66, 2.55, 13.24], [-7.66, 5.11, 13.24], [-5.11, -1.28, 14.14], [-7.66, 3.83, 14.14], [-6.38, 3.83, 15.05], [-8.94, 3.83, 15.05], [-8.94, 5.11, 15.95], [-6.38, 5.11, 15.95], [-7.66, 2.55, 16.85], [-7.66, 5.11, 16.86], [-5.1, -1.26, 17.75], [-7.66, 3.81, 17.75], [-6.37, 3.82, 18.68], [-8.94, 3.83, 18.69], [-8.84, 5.11, 19.55], [-6.45, 5.11, 19.53], [-7.64, 4.99, 20.36], [-0.0, 0.0, 6.54], [-7.66, 1.29, 6.92], [-7.66, -1.28, 6.92], [-1.28, 3.83, 7.83], [-1.28, 1.28, 7.83], [-1.26, 2.55, 8.74], [-6.4, -0.0, 8.74], [-10.21, 5.11, 9.64], [-7.66, 0.0, 9.64], [-7.66, 1.28, 10.53], [-7.66, -1.28, 10.53], [-1.28, 3.83, 11.43], [-1.28, 1.28, 11.43], [-1.28, 2.55, 12.34], [-6.38, 0.0, 12.34], [-7.66, -2.55, 13.24], [-7.66, 0.0, 13.24], [-7.66, 1.28, 14.14], [-7.66, -1.28, 14.14], [-6.38, -1.28, 15.05], [-1.28, 1.28, 15.05], [-1.28, 2.55, 15.95], [-6.38, 0.0, 15.95], [-2.55, 7.66, 16.85], [-7.66, -0.0, 16.86], [-7.66, 1.3, 17.75], [-7.65, -1.29, 17.75], [-6.37, -1.28, 18.69], [-1.27, 1.28, 18.68], [-1.18, 2.55, 19.54], [-6.45, 0.0, 19.54], [-7.65, 0.11, 20.35], [-2.56, 2.55, 6.54], [-2.55, 6.39, 6.92], [-2.55, 3.82, 6.92], [-3.83, 6.38, 7.83], [-3.83, 3.83, 7.83], [-3.82, 5.11, 8.74], [-8.95, 2.55, 8.74], [-2.55, 2.55, 9.64], [-2.55, 5.11, 9.64], [-2.55, 6.38, 10.53], [-2.55, 3.83, 10.53], [-3.83, 6.38, 11.43], [-3.83, 3.83, 11.43], [-3.83, 5.11, 12.34], [-8.94, 2.55, 12.34], [-2.55, 2.55, 13.24], [-2.55, 5.11, 13.24], [-2.55, 6.38, 14.14], [-2.55, 3.83, 14.14], [-1.28, 3.83, 15.05], [-3.83, 3.83, 15.05], [-3.83, 5.11, 15.95], [-8.94, 2.55, 15.95], [-2.55, 2.56, 16.85], [-2.55, 5.11, 16.86], [-2.56, 6.4, 17.75], [-2.55, 3.82, 17.75], [-1.29, 3.84, 18.69], [-3.83, 3.83, 18.68], [-3.77, 5.11, 19.53], [-9.04, 2.55, 19.56], [-2.59, 5.19, 20.36], [-5.11, 5.11, 6.54], [-2.55, 1.29, 6.92], [-5.11, 6.38, 6.92], [-3.83, 1.28, 7.83], [-3.83, -1.28, 7.83], [-3.82, -0.0, 8.74], [-1.29, -0.0, 8.74], [-5.11, 5.11, 9.64], [-2.55, 0.0, 9.64], [-2.55, 1.28, 10.53], [-5.11, 6.38, 10.53], [-3.83, 1.28, 11.43], [-3.83, -1.28, 11.43], [-3.83, 0.0, 12.34], [-1.28, 0.0, 12.34], [-5.11, 5.11, 13.24], [-2.55, 0.0, 13.24], [-2.55, 1.28, 14.14], [-5.11, 6.38, 14.14], [-3.83, 6.38, 15.05], [-3.83, -1.28, 15.05], [-3.83, 0.0, 15.95], [-1.28, 0.0, 15.95], [-5.11, 5.11, 16.85], [-2.55, 0.0, 16.86], [-2.55, 1.29, 17.75], [-5.11, 6.37, 17.74], [-3.85, 6.39, 18.67], [-3.83, -1.27, 18.68], [-3.75, 0.0, 19.54], [-1.36, -0.0, 19.54], [-2.55, 0.11, 20.35], [-5.89, 6.4, 41.24], [-5.88, 6.4, 39.36], [-3.96, 0.66, 39.37], [-3.96, 7.04, 39.38], [-8.43, 1.3, 37.47], [-2.05, 1.3, 37.34], [-2.04, 1.3, 35.44], [-3.96, 7.04, 35.44], [-3.96, 0.66, 35.44], [-2.04, 1.3, 33.54], [-5.87, 6.4, 33.53], [-5.87, 6.4, 31.63], [-3.96, 0.66, 31.63], [-3.96, 7.04, 31.63], [-8.43, 1.3, 29.73], [-2.04, 1.3, 29.72], [-2.04, 1.3, 27.82], [-3.96, 7.04, 27.82], [-3.96, 0.66, 27.82], [-1.95, 1.31, 25.9], [-5.87, 6.4, 26.05], [-6.67, 5.97, 24.29], [-4.27, 0.55, 23.73], [-4.5, 6.76, 23.82], [-7.63, 0.46, 21.63], [-4.61, 2.57, 41.24], [-4.6, 2.57, 39.36], [-5.23, 4.49, 39.37], [-2.69, 3.21, 39.38], [-9.71, 5.13, 37.47], [-3.32, 5.13, 37.34], [-3.32, 5.13, 35.44], [-2.68, 3.21, 35.44], [-5.24, 4.49, 35.44], [-3.32, 5.13, 33.54], [-4.6, 2.57, 33.53], [-4.6, 2.58, 31.63], [-5.24, 4.49, 31.63], [-2.68, 3.21, 31.63], [-9.7, 5.13, 29.73], [-3.32, 5.13, 29.72], [-3.32, 5.13, 27.82], [-2.68, 3.21, 27.82], [-5.24, 4.49, 27.82], [-3.3, 5.23, 25.81], [-4.5, 2.55, 25.87], [-4.66, 2.43, 23.96], [-5.1, 4.32, 23.71], [-2.82, 2.92, 23.54], [-2.64, 5.43, 21.67], [-9.72, 5.12, 41.24], [-9.71, 5.12, 39.36], [-7.79, -0.62, 39.37], [-7.79, 5.76, 39.38], [-4.6, 2.57, 37.47], [-5.88, 0.02, 37.34], [-5.87, 0.02, 35.44], [-7.79, 5.77, 35.44], [-7.79, -0.62, 35.44], [-5.87, 0.02, 33.54], [-9.7, 5.13, 33.53], [-9.7, 5.13, 31.63], [-7.79, -0.62, 31.63], [-7.79, 5.77, 31.63], [-4.6, 2.58, 29.73], [-5.87, 0.02, 29.72], [-5.87, 0.02, 27.82], [-7.79, 5.77, 27.82], [-7.79, -0.62, 27.82], [-5.92, -0.04, 25.9], [-9.7, 5.01, 25.8], [-10.3, 4.01, 24.27], [-7.22, -2.28, 23.06], [-7.59, 4.64, 21.64], [-5.06, 2.44, 21.71], [-8.44, 1.29, 41.24], [-8.43, 1.29, 39.36], [-9.06, 3.21, 39.37], [-6.52, 1.93, 39.38], [-5.88, 6.4, 37.47], [-7.15, 3.85, 37.34], [-7.15, 3.85, 35.44], [-6.51, 1.94, 35.44], [-9.07, 3.21, 35.44], [-7.15, 3.85, 33.54], [-8.43, 1.3, 33.53], [-8.43, 1.3, 31.63], [-9.07, 3.21, 31.63], [-6.51, 1.94, 31.63], [-5.87, 6.41, 29.73], [-7.15, 3.85, 29.72], [-7.15, 3.85, 27.82], [-6.51, 1.94, 27.82], [-9.07, 3.21, 27.82], [-7.12, 3.92, 25.9], [-8.49, 1.34, 26.12], [-8.2, 0.44, 24.36], [-9.05, 2.61, 23.86], [-6.56, 2.01, 23.91], [-2.55, 0.4, 21.64]], "largest_force_eV_per_A": 0.118}, "notes_on_the_results": {"warnings": ["BN's bare levels, and so the dipole, are those of its partly filled plane, and may be far from a real surface's. So may the line-up, where the crystals hardly bond.", "The slab of SnF₄ carries a field, by which its levels are put 0.16 eV lower at the interface than in its middle. The values are less sure for that.", "The joined cell has next to no gap in r²SCAN, so the offsets depend on how the states there are filled.", "The joined cell has rearranged, moving an atom of F in SnF₄ by 2.6 Å, and another search could end elsewhere.", "The crystals have begun to react or mix, and the values include that. These atoms have lost at least half of their shortest bonds to their own crystal, and are bonded to the other: 4 F of SnF₄ (from Sn to B)."]}, "run_times": ["structure search with the learned potential PET-MAD and D3 (260 atoms): 1,262 s on 16 vCPUs (AMD EPYC).", "r²SCAN+rVV10 potentials and edges of a bulk crystal in our DFT code, 2 runs (2 to 5 atoms): 5 s each on 16 vCPUs (AMD EPYC).", "HSE06 band edges of a bulk crystal in our DFT code, 2 runs (2 to 5 atoms): 6 s each on 16 vCPUs (AMD EPYC).", "r²SCAN+rVV10 relaxation of a slab in our DFT code, 3 runs (100 to 260 atoms): 174 to 1,036 s each on 16 vCPUs (AMD EPYC, Intel Xeon).", "r²SCAN+rVV10 single point of a slab in our DFT code, 3 runs (100 to 260 atoms): 82 to 339 s each on 16 vCPUs (AMD EPYC)."]}